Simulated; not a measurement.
{"material": "Pnma CaTiO₃(010) on Pm-3m SrMnO₃(100)", "family": "junctions of semiconductors and insulators", "design": {"substrate": "SrMnO3", "film": "CaTiO3", "fit": 1}, "method": "One abrupt interface between two stoichiometric slabs in vacuum, at 0 K, with the film strained to the substrate. Indices are on the axes of each space group's standard setting. Each crystal was relaxed beforehand in r²SCAN+rVV10 in VASP. The learned potential PET-MAD ranked its faces and endings, and with D3 chose the arrangement, and but for magnetic metals and some other magnets set the film's thinning and inner displacements and each slab's far face, which DFT holds as they are. r²SCAN+rVV10 in our DFT code (PAW, 480 eV, dipole correction) relaxed up to 6 Å on each side of the interface, and the same atoms of each slab alone, for up to three pairs of endings. The values are those of the pair with the highest work of separation less the cost of its two cuts, which is the potential's less what the bare slabs gain in DFT. Band edges are those of the unstrained bulk crystals in HSE06, plus any spin–orbit shift from r²SCAN in VASP, lined up by the atoms' potentials in each slab's middle, and followed to the interface along any field there.", "check_against_measurements": {"summary": "The valence offsets were compared with published measurements on 103 pairs, whatever face was measured, and the conduction offsets on 40, many of them derived from measured gaps. They were 0.91 and 0.93 eV off (root mean square). Half of the valence offsets were within 0.38 eV, but 19 missed by over 1 eV, and the worst by 3.9 eV. Sorted afterwards, those with a face that is said to be made neutral by a partly filled plane, or with a warning of a field, did no better than predicting no change, and those with a gap of over 6 eV were about 1.2 eV off. The work and the dipole are unchecked. About a fifth of the library was added after this comparison: most of its magnets, ordered alloys and semimetals, every crystal of over 24 atoms, and those with Pr, Nd or a noble gas.", "properties": {"valence offset": {"bar": "missed, with a mean error in a change of 0.92 eV, against a bar of 0.35 and 1.76 for predicting no change", "least_change_taken_as_resolved": "0.95 eV"}, "conduction offset": {"bar": "missed, with a mean error in a change of 0.70 eV, against a bar of 0.35 and 1.42 for predicting no change", "least_change_taken_as_resolved": "0.95 eV"}}}, "known_limit": "Our DFT code often warns that a k-mesh, which is shifted off Γ, lacks the crystal's symmetry. For 107 bulk crystals with that warning, the HSE06 gaps were within 0.1 eV of VASP's. Its effect on the slabs is untested.", "warnings": ["HSE06 can miss a magnet's gap by over 1 eV. It makes those of iron(III)'s and chromium(III)'s oxides too wide, and those of manganese(II)'s compounds too narrow.", "Nothing tests how far the two crystals would react in time, or whether this interface could be grown. Other faces, endings or oxygen contents can give very different values."], "caution": "Some of these results are doubtful; see the notes after them.", "substrate": {"formula": "SrMnO3", "space_group": "Pm-3m", "lattice_lengths_A": [3.789, 3.789, 3.789], "face": "(100)", "cells_in_the_ending": 1, "outer_planes_before_relaxing": "Mn₂O₄, Sr₂O₂ at 1.9 Å", "on_the_relaxed_bare_face": "each element's outermost atom lies at a depth of 0.0 Å for O, 0.1 Å for Mn and 1.8 Å for Sr", "space_group_note": "The group is that without the spins. The cell was relaxed in a magnetic order of lower symmetry.", "hse06_gap_eV": 1.95, "r2scan_rvv10_gap_without_spin_orbit_coupling_eV": 0.97, "spin_orbit_coupling_included": false, "bare_ionisation_energy_eV": 7.94, "bare_electron_affinity_eV": 5.99}, "film": {"formula": "CaTiO3", "space_group": "Pnma", "lattice_lengths_A": [5.444, 7.62, 5.363], "face": "(010)", "cells_in_the_ending": 1, "outer_planes_before_relaxing": "Ca₂O₂, O₂ at 1.6 Å, Ti₂ at 1.9 Å, O₂ at 2.2 Å", "on_the_relaxed_bare_face": "each element's outermost atom lies at a depth of 0.0 Å for O, 0.2 Å for Ca and 1.9 Å for Ti", "note": "The lattice lengths are the unstrained crystal's, and the bare levels the strained film's.", "hse06_gap_eV": 3.93, "r2scan_rvv10_gap_without_spin_orbit_coupling_eV": 2.82, "spin_orbit_coupling_included": false, "bare_ionisation_energy_eV": 5.24, "bare_electron_affinity_eV": 1.32}, "fit": "1 cell of CaTiO₃(010) on 1 of SrMnO₃(100), with [100] along [011], in 28.7 Å² and 110 atoms; the film is strained by −0.1% and −1.6% in the plane and +0.7% along its normal", "values": {"valence_offset_eV": -0.32, "conduction_offset_eV": 1.65, "work_of_separation_J_per_m2": 3.54, "shortest_distance_across_A": 1.85, "interface_dipole_eV": -3.02, "alignment": "straddling (type I), with the lower conduction edge in SrMnO₃ and the higher valence edge in SrMnO₃"}, "standard_errors": {}, "definitions": {"valence_offset_eV": "The film's valence edge less the substrate's.", "conduction_offset_eV": "The film's conduction edge less the substrate's.", "work_of_separation_J_per_m2": "The energy to part the interface into two relaxed slabs, with the film still strained.", "shortest_distance_across_A": "The shortest distance between an atom of the substrate and one of the film.", "interface_dipole_eV": "How far joining raises the film's levels against the substrate's, from where a common vacuum level puts them."}, "search": ["the learned potential PET-MAD, with D3's dispersion, relaxed 32 placings of 4 pairs of endings, and has a work of separation of 3.44 J/m² for this one", "SrMnO₃ ends, before relaxing and in one cell of its face, in Mn₂O₄, Sr₂O₂ at 1.9 Å", "CaTiO₃ ends, before relaxing and in one cell of its face, in Ca₂O₂, O₂ at 1.6 Å, Ti₂ at 1.9 Å, O₂ at 2.2 Å", "the potential has no spin, and was given Ge in place of Mn"], "other_endings": ["in the same DFT with CaTiO₃ ending in O₂, Ti₂ at 0.3 Å, O₂ at 0.6 Å, Ca₂O₂ at 2.2 Å, which ranks 1.06 J/m² behind: valence offset −0.39 eV, conduction offset +1.59 eV, dipole −0.66 eV and work of separation 2.48 J/m², with a bare ionisation energy of 7.66 eV for CaTiO₃ and O–Mn nearest across (its joined cell's furthest atom, of O, moved 0.65 Å; less sure, for states deep in a bare slab's gap)", "in the same DFT with SrMnO₃ ending in Sr₂O₂, Mn₂O₄ at 1.9 Å and CaTiO₃ ending in O₂, Ti₂ at 0.3 Å, O₂ at 0.6 Å, Ca₂O₂ at 2.2 Å, which ranks 1.13 J/m² behind: valence offset −0.35 eV, conduction offset +1.63 eV, dipole +3.24 eV and work of separation 2.54 J/m², with a bare ionisation energy of 4.08 eV for SrMnO₃, a bare ionisation energy of 7.66 eV for CaTiO₃ and Ti–O nearest across (its joined cell's furthest atom, of O, moved 0.18 Å; less sure, for states deep in a bare slab's gap)"], "bonding": "shortest distance across 1.85 Å (O–Mn, the film's atom first); contacts within 1.17 times their covalent radii and 0.7 Å of both atoms' shortest: O–Mn 7.0 per nm² at 1.85 Å, Ca–O 27.9 per nm² at 2.47–2.75 Å", "magnetism": ["bulk SrMnO₃ is antiferromagnetic, with 2.7 µB on Mn, which came lowest from 4 collinear starts in VASP's r²SCAN before it was relaxed, by 11 meV for each magnetic atom; longer and non-collinear orders weren't tried, and the real crystal's may differ", "in our DFT code's spheres, which differ from VASP's, its magnetic atoms nearest the interface have 2.4 µB on Mn, against 2.3 µB on Mn at the bare face; inside the slab they have 2.4 µB on Mn", "SrMnO₃'s cells are counted as magnetic ones, and its slab's moments needn't cancel", "SrMnO₃'s edges leave out spin–orbit coupling", "with spins started as in the bulk, the joined cell has 0.0 µB, and its parts 0.0"], "moments_of_the_structures_atoms_bohr_magnetons": [-0.0, 0.02, -0.0, -0.02, 2.39, -0.0, 0.0, -2.39, 0.0, -0.0, -0.0, -0.01, -0.0, 0.01, 2.39, 0.0, 0.0, -2.39, -0.0, -0.0, 0.0, -0.0, -0.0, 0.0, 2.38, 0.0, 0.0, -2.38, -0.0, -0.0, -0.0, 0.0, -0.0, -0.0, 2.38, 0.0, 0.0, -2.38, -0.0, -0.0, 0.0, 0.0, -0.0, -0.0, 2.38, -0.0, -0.0, -2.38, 0.0, 0.0, 0.0, 0.01, -0.0, -0.01, 2.37, 0.0, 0.0, -2.37, -0.0, -0.0, 0.0, 0.0, -0.0, -0.0, 0.0, 0.0, 0.0, 0.0, 0.0, -0.0, 0.0, 0.0, -0.0, 0.0, 0.0, 0.0, 0.0, -0.0, 0.0, -0.0, 0.0, -0.0, 0.0, -0.0, -0.0, 0.0, 0.0, -0.0, 0.0, -0.0, -0.0, 0.0, -0.0, 0.0, 0.0, -0.0, 0.0, -0.0, 0.0, -0.0, -0.0, 0.0, 0.0, -0.0, 0.0, -0.0, 0.0, -0.0, -0.03, 0.03], "structure": {"cell_A": [[5.358, 0.0, 0.0], [0.0, 5.358, 0.0], [0.0, 0.0, 53.76]], "symbols": "Sr O Sr O Mn O O Mn O O Sr O Sr O Mn O O Mn O O Sr O Sr O Mn O O Mn O O Sr O Sr O Mn O O Mn O O Sr O Sr O Mn O O Mn O O Sr O Sr O Mn O O Mn O O O O Ti Ti O O Ca Ca O O O O Ti Ti O O Ca Ca O O O O Ti Ti O O Ca Ca O O O O Ti Ti O O Ca Ca O O O O Ti Ti O O Ca Ca O O", "substrate_atoms": 60, "positions_from_the_learned_potential_A": [[2.68, 0.0, 6.93], [0.0, 5.36, 6.79], [0.0, 2.68, 6.93], [2.68, 2.68, 6.79], [0.0, 5.36, 8.66], [1.34, 4.02, 8.7], [1.34, 1.34, 8.7], [2.68, 2.68, 8.66], [4.02, 1.34, 8.7], [4.02, 4.02, 8.7], [5.36, 2.68, 10.61], [2.68, 2.68, 10.59], [2.68, 0.0, 10.61], [5.36, 5.36, 10.59], [2.68, 2.68, 12.5], [4.02, 1.34, 12.5], [4.02, 4.02, 12.5], [0.0, 0.0, 12.5], [1.34, 4.02, 12.5], [1.34, 1.34, 12.5], [2.68, -0.0, 14.39], [0.0, 0.0, 14.39], [-0.0, 2.68, 14.39], [2.68, 2.68, 14.39], [0.0, 0.0, 16.28], [1.34, 4.02, 16.28], [1.34, 1.34, 16.28], [2.68, 2.68, 16.28], [4.02, 1.34, 16.28], [4.02, 4.02, 16.28], [-0.0, 2.68, 18.18], [2.68, 2.68, 18.18], [2.68, -0.0, 18.18], [0.0, 0.0, 18.18], [2.68, 2.68, 20.07], [4.02, 1.34, 20.07], [4.02, 4.02, 20.07], [0.0, 0.0, 20.07], [1.34, 4.02, 20.07], [1.34, 1.34, 20.07], [2.68, -0.0, 21.97], [0.0, 0.0, 21.97], [-0.0, 2.68, 21.97], [2.68, 2.68, 21.97], [0.0, 0.01, 23.86], [1.34, 4.02, 23.91], [1.34, 1.34, 23.84], [2.68, 2.67, 23.86], [4.02, 1.34, 23.84], [4.02, 4.02, 23.91], [5.35, 2.68, 25.76], [2.68, 2.56, 25.78], [2.68, 5.35, 25.75], [0.0, 0.12, 25.78], [2.69, 2.7, 27.67], [4.04, 1.36, 27.86], [4.0, 4.04, 27.55], [0.01, 5.34, 27.67], [1.32, 4.0, 27.55], [1.36, 1.32, 27.86], [3.81, 4.2, 46.97], [1.14, 3.83, 46.96], [0.08, 5.26, 46.6], [2.76, 2.77, 46.6], [1.42, 1.2, 46.44], [4.1, 1.47, 46.44], [2.85, 0.08, 44.92], [0.17, 2.59, 44.92], [5.28, 4.93, 44.79], [2.6, 3.1, 44.79], [4.26, 1.56, 43.2], [1.58, 1.12, 43.2], [2.64, 2.67, 42.86], [5.32, 0.01, 42.86], [1.15, 3.8, 42.57], [3.83, 4.23, 42.56], [2.48, 5.32, 40.98], [5.16, 2.71, 40.98], [0.1, 0.4, 40.98], [2.78, 2.27, 40.98], [3.8, 4.24, 39.37], [1.12, 3.8, 39.37], [0.0, 0.0, 39.07], [2.68, 2.68, 39.07], [1.56, 1.12, 38.76], [4.24, 1.56, 38.77], [2.88, 0.04, 37.15], [0.21, 2.65, 37.15], [5.26, 4.96, 37.15], [2.59, 3.09, 37.15], [4.24, 1.56, 35.53], [1.56, 1.12, 35.53], [2.68, 2.68, 35.23], [0.0, 0.0, 35.23], [1.12, 3.8, 34.93], [3.8, 4.24, 34.93], [2.47, 5.32, 33.3], [5.15, 2.72, 33.3], [0.1, 0.39, 33.34], [2.78, 2.29, 33.34], [3.81, 4.26, 31.67], [1.13, 3.77, 31.67], [5.31, 0.04, 31.42], [2.62, 2.65, 31.42], [1.64, 1.06, 31.2], [4.32, 1.62, 31.2], [2.74, 5.34, 29.45], [0.06, 2.7, 29.45], [5.33, 5.09, 29.51], [2.65, 2.95, 29.51]], "relaxed_positions_A": [[2.68, 0.0, 6.93], [0.0, 5.36, 6.79], [0.0, 2.68, 6.93], [2.68, 2.68, 6.79], [0.0, 5.36, 8.66], [1.34, 4.02, 8.7], [1.34, 1.34, 8.7], [2.68, 2.68, 8.66], [4.02, 1.34, 8.7], [4.02, 4.02, 8.7], [5.36, 2.68, 10.61], [2.68, 2.68, 10.59], [2.68, 0.0, 10.61], [5.36, 5.36, 10.59], [2.68, 2.68, 12.5], [4.02, 1.34, 12.5], [4.02, 4.02, 12.5], [0.0, 0.0, 12.5], [1.34, 4.02, 12.5], [1.34, 1.34, 12.5], [2.68, 0.0, 14.39], [0.0, 0.0, 14.39], [0.0, 2.68, 14.39], [2.68, 2.68, 14.39], [0.0, 0.0, 16.28], [1.34, 4.02, 16.28], [1.34, 1.34, 16.28], [2.68, 2.68, 16.28], [4.02, 1.34, 16.28], [4.02, 4.02, 16.28], [0.0, 2.68, 18.18], [2.68, 2.68, 18.18], [2.68, 0.0, 18.18], [0.0, 0.0, 18.18], [2.68, 2.68, 20.07], [4.02, 1.34, 20.07], [4.02, 4.02, 20.07], [0.0, 0.0, 20.07], [1.34, 4.02, 20.07], [1.34, 1.34, 20.07], [2.68, 0.0, 21.97], [0.0, 0.0, 21.97], [0.0, 2.68, 21.97], [2.68, 2.68, 21.97], [-0.0, 0.01, 23.87], [1.34, 4.02, 23.91], [1.34, 1.34, 23.82], [2.68, 2.67, 23.87], [4.02, 1.34, 23.82], [4.02, 4.02, 23.91], [5.35, 2.68, 25.74], [2.68, 2.55, 25.76], [2.67, 5.35, 25.74], [0.0, 0.12, 25.76], [2.69, 2.7, 27.67], [4.06, 1.38, 27.85], [3.99, 4.05, 27.52], [0.01, 5.34, 27.67], [1.31, 3.99, 27.52], [1.38, 1.3, 27.85], [3.81, 4.2, 46.97], [1.13, 3.83, 46.97], [0.08, 5.26, 46.6], [2.76, 2.77, 46.61], [1.42, 1.2, 46.44], [4.1, 1.47, 46.44], [2.85, 0.08, 44.92], [0.17, 2.59, 44.92], [5.28, 4.93, 44.79], [2.6, 3.1, 44.79], [4.26, 1.56, 43.2], [1.58, 1.12, 43.2], [2.64, 2.66, 42.87], [5.32, 0.01, 42.87], [1.15, 3.8, 42.57], [3.83, 4.23, 42.57], [2.48, 5.32, 40.99], [5.16, 2.71, 40.99], [0.1, 0.4, 40.99], [2.77, 2.27, 40.99], [3.8, 4.24, 39.38], [1.12, 3.8, 39.37], [0.0, -0.0, 39.07], [2.68, 2.68, 39.07], [1.56, 1.12, 38.77], [4.24, 1.56, 38.77], [2.88, 0.04, 37.15], [0.2, 2.65, 37.15], [5.26, 4.96, 37.15], [2.59, 3.09, 37.15], [4.24, 1.56, 35.53], [1.56, 1.12, 35.54], [2.68, 2.68, 35.23], [0.0, 0.0, 35.23], [1.12, 3.79, 34.93], [3.8, 4.24, 34.93], [2.47, 5.31, 33.3], [5.15, 2.72, 33.31], [0.1, 0.39, 33.32], [2.78, 2.29, 33.32], [3.8, 4.26, 31.67], [1.12, 3.77, 31.67], [5.31, 0.04, 31.42], [2.63, 2.64, 31.42], [1.64, 1.06, 31.17], [4.32, 1.62, 31.17], [2.76, 5.35, 29.42], [0.08, 2.69, 29.42], [5.32, 5.07, 29.5], [2.64, 2.97, 29.5]], "largest_force_eV_per_A": 0.036}, "notes_on_the_results": {"warnings": ["Alone, the slab of SrMnO₃ has states deep in its gap, as a face that isn't fully reconstructed does. Its bare levels, the dipole and the work may therefore be far from a real surface's, and so may the line-up where the crystals hardly bond."]}, "run_times": ["structure search with the learned potential PET-MAD and D3 (110 atoms): 326 s on 16 vCPUs (AMD EPYC).", "r²SCAN+rVV10 potentials and edges of a bulk crystal in our DFT code, 2 runs (10 to 20 atoms): 9 to 10 s each on 16 vCPUs (AMD EPYC).", "HSE06 band edges of a bulk crystal in our DFT code (10 atoms): 10 s on 16 vCPUs (AMD EPYC).", "HSE06 band edges of a bulk crystal in our DFT code (20 atoms): 12 s on 60 vCPUs (AMD EPYC).", "r²SCAN+rVV10 relaxation of a slab in our DFT code, 5 runs (50 to 110 atoms): 67 to 2,373 s each on 16 vCPUs (Intel Xeon).", "r²SCAN+rVV10 single point of a slab in our DFT code, 4 runs (50 to 110 atoms): 50 to 191 s each on 16 vCPUs (AMD EPYC, Intel Xeon).", "r²SCAN+rVV10 relaxation of a slab in our DFT code, 2 runs (60 atoms): 439 to 648 s each on 16 vCPUs (AMD EPYC).", "r²SCAN+rVV10 single point of a slab in our DFT code, 3 runs (60 to 110 atoms): 307 to 649 s each on 16 vCPUs (AMD EPYC)."]}